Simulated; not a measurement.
{"formula": "VMn4Co10Ga5", "space_group": "R-3m", "property": "orbital make-up of the electronic states", "method": {"name": "r²SCAN, with Löwdin's projections of the states", "program": "our DFT code", "known_error": "In our tests on 61 crystals, our DFT code and VASP agreed within 0.05 eV on a centre and 1 point on a share nine times in ten, but another choice of orbitals often changes a share by 10 to 60% of itself, and typically moves a centre by 0.1 eV, or by 0.3 for an early metal's d and 0.7 for a metal's p."}, "notes": ["Our DFT code projects the states on free atoms' orbitals, made orthogonal by Löwdin's method, and our own script averages over energy, so counts and shares are approximate.", "A shell's centre is the mean energy of the middle 80% of its filled states, over all its element's atoms, and its marks are the means around their 10% and 90% points. Its count includes its share of the bonds, so a formally empty shell has one too.", "Energies are from the Fermi level, and states are counted down to −12 eV, or −17 for V 3d, Ga 4s and Ga 4p. A shell may have gaps between its marks, so its centre is a mean and needn't be a level. Weight in a distant band can pull a mark far out, and the centre too.", "Densities of states are of both spins, and are converged to about 5%, except beside narrow peaks and in dips. Those at the Fermi level are averaged over about 0.1 eV, so beside a steep edge they take in its tail.", "The rest of the states lies in shells that aren't named, such as most elements' outer s, or in no orbital, as between the atoms. Most metals' empty p shells aren't projected on, so their neighbours' counts and shares take in part of that weight.", "The remaining notes are on the crystal's structure and ground state.", "r²SCAN can give a metal moments that are too large, or that the real one lacks, and can choose the wrong order."], "caution": "The crystal's structure or ground state is in some doubt; see the notes after the results.", "values": {"filled_shells": {"V 3d": {"electrons_per_atom": 3.9, "centre_eV": -2.43, "lower_mark_eV": -4.7, "upper_mark_eV": -0.6}, "Mn 3d": {"electrons_per_atom": 5.7, "centre_eV": -2.3, "lower_mark_eV": -4.3, "upper_mark_eV": -0.8}, "Co 3d": {"electrons_per_atom": 7.9, "centre_eV": -1.92, "lower_mark_eV": -3.8, "upper_mark_eV": -0.6}, "Ga 4s": {"electrons_per_atom": 1.2, "centre_eV": -7.62, "lower_mark_eV": -9.4, "upper_mark_eV": -3.5}, "Ga 4p": {"electrons_per_atom": 2.8, "centre_eV": -3.77, "lower_mark_eV": -6.3, "upper_mark_eV": -1.2}}, "states_at_the_fermi_level_per_eV_per_atom": 0.48, "mean_states_per_eV_per_atom_in_ranges_from_the_fermi_level": {"−1.5 to 0 eV": 1.58, "−0.3 to 0 eV": 0.64, "0 to 0.3 eV": 0.41, "0 to 1.5 eV": 0.44}, "shares_at_the_fermi_level_percent": {"Co 3d": 58, "Mn 3d": 19, "Ga 4p": 9, "V 3d": 6, "Ga 4s": 1, "the rest": 7}, "states_at_the_fermi_level_per_eV_per_atom_of_its_element": {"V 3d": 0.59, "Mn 3d": 0.46, "Co 3d": 0.56, "Ga 4s": 0.024, "Ga 4p": 0.17}}, "structure": {"cell": {"a": 4.038, "c": 49.437}, "sites": [["V", "3a", 0, 0, 0], ["Mn", "6c", 0, 0, 0.2012], ["Mn", "6c", 0, 0, 0.4002], ["Co", "6c", 0, 0, 0.0487], ["Co", "6c", 0, 0, 0.151], ["Co", "6c", 0, 0, 0.2499], ["Co", "6c", 0, 0, 0.3487], ["Co", "6c", 0, 0, 0.4503], ["Ga", "3b", 0, 0, 0.5], ["Ga", "6c", 0, 0, 0.0997], ["Ga", "6c", 0, 0, 0.2992]], "relaxed_in": "r²SCAN", "starting_structure": "a guess, made by putting other elements into another crystal's structure, and relaxing or resizing it with learned potentials"}, "ground_state": {"method": "r²SCAN", "program": "our DFT code", "energy_above_hull_meV_per_atom": 0, "magnetic_order": "antiferromagnetic", "kind_of_order_is_decided_in_this_method": false}, "notes_on_the_results": {"notes": ["Within 1.5 eV of the Fermi level the density of states, per eV and atom and averaged over about 0.1 eV, is highest (2.92) at −1.30 eV. It stays above half of that from −1.78 to −0.73 eV, which reaches beyond those 1.5 eV. Within 1.5 eV of the Fermi level it is lowest (0.22) at +0.45 eV.", "The remaining notes are on the crystal's structure and ground state.", "The magnetic order is undecided, since the lowest states are too close to rank with confidence."]}, "run_times": {"this_property": ["Our DFT code, r²SCAN single point with density of states (20 atoms, 10×10×10 k-mesh, 19×19×19 k-mesh for the density of states, spin-polarised): 25 min on 16 vCPUs (Intel Xeon)."]}}